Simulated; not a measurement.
{"formula": "KReF8", "space_group": "P4/nmm", "property": "phonon spectrum", "method": {"name": "harmonic phonons by finite displacements in r²SCAN", "program": "The DFT code for the forces and phonopy 4.13 for the interpolation, with our own scripts for the force constants and sums", "known_error": "In our tests of r²SCAN on insulators without moments, the highest optical frequency at Γ, without any longitudinal shift, was typically 1.3% from the measured one (91 crystals) and the entropy at 298 K 1.2% (62), with nine in ten within about 6 and 4%, but one soft polar mode was 30% too low."}, "notes": ["The force constants are from frozen waves at 6 distinct wavevectors, on a superlattice that is at least 9 Å across.", "The LO–TO splitting is from Born charges and ε∞ found by perturbation theory with r²SCAN.", "On a superlattice under 10 Å across the displacements may be off by 5% or more, since it has few of the long waves on which they rest.", "The sums over the modes are given whether or not the crystal survives to each temperature, and leave out anharmonicity and thermal expansion.", "An instability between the calculated wavevectors could be missed, as could a weak one to a uniform strain.", "The Debye temperature is that of a Debye spectrum with the same mean frequency, and can lie far from the usual one, which rests on the sound waves.", "The dispersion's lines are in the reciprocal axes of the conventional cell, and run from Γ up to the wave that doubles the primitive cell. A point with * is interpolated, which is least sure for the lowest branches, and can make a real mode imaginary. At ζ = 0 the longitudinal modes have their shift for that direction. On a superlattice under 10 Å across, a low mode with * can be off by half or more, as one was in our test of HfVGe.", "The values leave out spin–orbit coupling.", "The remaining notes are on the crystal's structure and ground state.", "The gap of a halide in r²SCAN is typically 25 to 35% too narrow, by our tests."], "values": {"has_imaginary_modes": false, "highest_frequency_cm-1": 688, "optical_frequencies_at_gamma_cm-1": [43, 43, 50, 54, 54, 56, 58, 58, 62, 71, 75, 78, 85, 100, 100, 101, 101, 109, 110, 240, 252, 312, 312, 315, 315, 318, 318, 371, 371, 381, 381, 405, 405, 406, 406, 419, 421, 424, 448, 461, 481, 514, 523, 531, 536, 542, 542, 542, 542, 590, 592, 611, 611, 645, 645, 683, 688], "frequencies_at_zone_boundary_cm-1": {"M": [31, 31, 38, 38, 52, 52, 52, 52, 65, 65, 67, 67, 70, 70, 72, 72, 90, 90, 108, 108, 134, 134, 246, 246, 312, 312, 312, 312, 321, 321, 371, 371, 384, 384, 405, 405, 407, 407, 420, 420, 451, 451, 458, 458, 520, 520, 531, 531, 539, 539, 546, 546, 590, 590, 606, 606, 668, 668, 685, 685], "X": [31, 31, 34, 34, 48, 48, 48, 48, 59, 59, 71, 71, 73, 73, 83, 83, 96, 96, 105, 105, 116, 116, 246, 246, 312, 312, 317, 317, 321, 321, 374, 374, 382, 382, 405, 405, 405, 405, 421, 421, 443, 443, 462, 462, 518, 518, 531, 531, 542, 542, 543, 543, 591, 591, 629, 629, 657, 657, 685, 685], "Z": [40, 40, 49, 53, 53, 53, 56, 61, 61, 62, 64, 71, 71, 82, 83, 97, 97, 97, 97, 106, 111, 125, 240, 250, 313, 313, 314, 314, 338, 346, 367, 367, 376, 376, 408, 408, 414, 417, 417, 417, 438, 441, 445, 469, 512, 528, 535, 535, 538, 538, 560, 560, 599, 612, 612, 620, 620, 650, 684, 686], "R": [42, 42, 44, 44, 56, 56, 62, 62, 63, 63, 73, 73, 73, 73, 92, 92, 94, 94, 103, 103, 104, 104, 245, 245, 314, 314, 315, 315, 340, 340, 371, 371, 373, 373, 409, 409, 413, 413, 418, 418, 444, 444, 456, 456, 516, 516, 534, 534, 548, 548, 552, 552, 609, 609, 616, 616, 633, 633, 685, 685], "A": [44, 44, 50, 50, 51, 51, 62, 62, 66, 66, 66, 66, 84, 84, 92, 92, 93, 93, 94, 94, 102, 102, 245, 245, 310, 310, 317, 317, 340, 340, 368, 368, 376, 376, 409, 409, 415, 415, 422, 422, 441, 441, 455, 455, 517, 517, 532, 532, 541, 541, 562, 562, 609, 609, 616, 616, 631, 631, 685, 685]}, "dispersion_cm-1": {"(ζ, 0, 0)": {"ζ = 0": [0, 0, 0, 43, 43, 50, 54, 56, 58, 58, 58, 61, 71, 75, 78, 85, 100, 101, 101, 109, 110, 132, 241, 252, 312, 312, 315, 318, 318, 322, 371, 381, 381, 383, 405, 406, 406, 406, 419, 421, 424, 448, 461, 481, 514, 523, 531, 536, 542, 542, 542, 542, 590, 592, 611, 645, 645, 664, 683, 687], "ζ = 1/4*": [14, 18, 28, 43, 46, 46, 50, 51, 58, 62, 65, 66, 72, 75, 76, 89, 95, 100, 102, 108, 110, 127, 242, 250, 312, 312, 316, 318, 319, 322, 372, 378, 381, 383, 405, 405, 405, 405, 420, 421, 430, 452, 456, 474, 515, 521, 531, 533, 542, 542, 543, 543, 591, 592, 617, 640, 649, 662, 684, 687], "ζ = 1/2": [31, 31, 34, 34, 48, 48, 48, 48, 59, 59, 71, 71, 73, 73, 83, 83, 96, 96, 105, 105, 116, 116, 246, 246, 312, 312, 317, 317, 321, 321, 374, 374, 382, 382, 405, 405, 405, 405, 421, 421, 443, 443, 462, 462, 518, 518, 531, 531, 542, 542, 543, 543, 591, 591, 629, 629, 657, 657, 685, 685]}, "(ζ, ζ, 0)": {"ζ = 0": [0, 0, 0, 43, 43, 50, 54, 56, 58, 58, 58, 61, 71, 75, 78, 85, 100, 101, 101, 109, 110, 132, 241, 252, 312, 312, 315, 318, 318, 322, 371, 381, 381, 383, 405, 406, 406, 406, 419, 421, 424, 448, 461, 481, 514, 523, 531, 536, 542, 542, 542, 542, 590, 592, 611, 645, 645, 664, 683, 687], "ζ = 1/4*": [20, 24, 39, 41, 44, 48, 52, 53, 57, 58, 62, 69, 72, 73, 74, 87, 91, 98, 103, 109, 117, 132, 243, 249, 312, 312, 314, 317, 319, 322, 372, 375, 382, 384, 405, 405, 405, 406, 420, 421, 436, 452, 455, 470, 516, 521, 531, 533, 541, 541, 544, 545, 590, 591, 610, 629, 657, 667, 684, 686], "ζ = 1/2": [31, 31, 38, 38, 52, 52, 52, 52, 65, 65, 67, 67, 70, 70, 72, 72, 90, 90, 108, 108, 134, 134, 246, 246, 312, 312, 312, 312, 321, 321, 371, 371, 384, 384, 405, 405, 407, 407, 420, 420, 451, 451, 458, 458, 520, 520, 531, 531, 539, 539, 546, 546, 590, 590, 606, 606, 668, 668, 685, 685]}, "(0, 0, ζ)": {"ζ = 0": [0, 0, 0, 43, 43, 50, 54, 54, 56, 58, 58, 61, 71, 78, 85, 100, 100, 101, 101, 109, 110, 111, 241, 252, 312, 315, 315, 318, 318, 342, 371, 371, 381, 381, 405, 405, 406, 406, 420, 421, 424, 448, 461, 481, 514, 523, 531, 536, 542, 542, 542, 542, 590, 611, 611, 645, 645, 646, 684, 687], "ζ = 1/4*": [25, 25, 37, 50, 50, 54, 57, 59, 59, 60, 62, 63, 63, 81, 84, 98, 98, 100, 100, 107, 111, 119, 240, 251, 314, 314, 316, 316, 325, 344, 369, 369, 378, 378, 405, 405, 413, 413, 417, 419, 428, 446, 454, 474, 513, 526, 532, 536, 538, 538, 552, 552, 595, 610, 610, 635, 635, 648, 683, 687], "ζ = 1/2": [40, 40, 49, 53, 53, 53, 56, 61, 61, 62, 64, 71, 71, 82, 83, 97, 97, 97, 97, 106, 111, 125, 240, 250, 313, 313, 314, 314, 338, 346, 367, 367, 376, 376, 408, 408, 414, 417, 417, 417, 438, 441, 445, 469, 512, 528, 535, 535, 538, 538, 560, 560, 599, 612, 612, 620, 620, 650, 684, 686]}}, "density_of_states": {"bin_width_cm-1": 40, "percent_of_modes": [4, 20, 12, 1, 0, 0, 3, 7, 3, 7, 11, 6, 2, 11, 2, 6, 2, 3]}, "mean_frequency_cm-1": 319, "mean_frequency_by_element_cm-1": {"K": 92, "Re": 217, "F": 360}, "debye_temperature_of_the_mean_frequency_K": 612, "widest_gap_cm-1": 106, "branch_groups": [{"branches": 22, "range_cm-1": [0, 134], "kinetic_energy_percent": {"F": 58, "K": 27, "Re": 15}}, {"branches": 2, "range_cm-1": [240, 252], "kinetic_energy_percent": {"F": 100}}, {"branches": 6, "range_cm-1": [310, 346], "kinetic_energy_percent": {"F": 84, "Re": 16}}, {"branches": 4, "range_cm-1": [367, 384], "kinetic_energy_percent": {"F": 78, "Re": 22}}, {"branches": 10, "range_cm-1": [404, 481], "kinetic_energy_percent": {"F": 100}}, {"branches": 8, "range_cm-1": [512, 562], "kinetic_energy_percent": {"F": 100}}, {"branches": 6, "range_cm-1": [590, 668], "kinetic_energy_percent": {"F": 87, "Re": 13}}, {"branches": 2, "range_cm-1": [683, 688], "kinetic_energy_percent": {"F": 100}}], "zero_point_energy_meV_per_atom": 59.3, "vibrational_free_energy_meV_per_atom": {"50 K": 58, "100 K": 54, "200 K": 39, "298 K": 16, "600 K": -92, "1000 K": -292}, "vibrational_entropy_J_per_K_mol_atoms": {"50 K": 4.8, "100 K": 10.4, "200 K": 19.2, "298 K": 26.3, "600 K": 41.5, "1000 K": 53.7}, "isochoric_heat_capacity_J_per_K_mol_atoms": {"50 K": 6.5, "100 K": 9.9, "200 K": 16.0, "298 K": 19.6, "600 K": 23.3, "1000 K": 24.3}, "isochoric_specific_heat_at_298_K_J_per_g_K": 0.52, "mean_on_site_force_constant_N_per_m": {"K": 21, "Re": 991, "F": 192}, "rms_displacement_along_one_axis_at_298_K_Å": {"K": 0.181, "Re": 0.125, "F": 0.188}, "rms_displacement_along_one_axis_at_0_K_Å": {"K": 0.072, "Re": 0.036, "F": 0.074}, "rms_displacement_by_axis_at_298_K_Å": {"K": {"c": 0.196, "perpendicular to c": 0.173}, "Re": {"c": 0.12, "perpendicular to c": 0.127}, "F": {"c": 0.202, "perpendicular to c": 0.181}}}, "structure": {"origin_choice": 2, "cell": {"a": 7.324, "c": 4.949}, "sites": [["K", "2a", 0.75, 0.25, 0], ["Re", "2c", 0.25, 0.25, 0.3951], ["F", "8i", 0.25, 0.0314, 0.598], ["F", "8j", 0.0965, 0.0965, 0.1834]], "relaxed_in": "r²SCAN", "starting_structure": "a guess, made by putting other elements into another crystal's structure, and relaxing or resizing it with learned potentials"}, "ground_state": {"method": "r²SCAN", "program": "dft", "energy_above_hull_meV_per_atom": 0, "magnetic_order": "none"}, "notes_on_the_results": {"notes": ["The optical frequencies at Γ are without the shift of the longitudinal modes, which takes none above the highest.", "The zone's boundary is listed only where a wave doubles the cell. The softest mode there has 51% of its kinetic energy on F and 49% on Re, and moves the atoms mostly perpendicular to c. F moves furthest."]}, "run_times": {"this_property": ["r²SCAN single point (20 atoms, 128 k-points): 24 s on 4 vCPUs (Intel Xeon).", "r²SCAN single point, 46 runs: from 11 s (20 atoms, 128 k-points) to 52 s (40 atoms, 64 k-points) on 16 vCPUs, summing to 19 min.", "r²SCAN DFPT permittivity and Born charges with their ground state (20 atoms, 54 k-points, further k-points of its own for the field's response): 12 s on 16 vCPUs (AMD EPYC).", "phonopy, phonon spectrum and thermal properties from given force constants (20 atoms): 3 s on 4 vCPUs (AMD EPYC).", "phonopy, phonon density of states from given force constants (20 atoms): 2 s on 4 vCPUs (AMD EPYC).", "phonopy, phonon dispersion from given force constants (20 atoms): 2 s on 4 vCPUs (AMD EPYC).", "Together these used 5.0 vCPU-hours."]}}